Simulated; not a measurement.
{"formula": "FeGaCm3S7", "space_group": "P6_3", "property": "Bader charges", "method": {"name": "r²SCAN, with Bader's analysis of the density", "program": "our DFT code", "known_error": "In our tests on over 100 crystals, our DFT code's and VASP's mean charges of an element differed by 0.01 e in the median, and by about 0.3 e at most, in perchlorates, where our DFT code's match a calculation with all the electrons."}, "notes": ["Sites are numbered by element in the order of the structure's list, and are given only where an element's atoms differ by 0.05 e or more.", "A Bader charge is not an oxidation state: in a salt it's usually smaller, and in an alloy it also counts how the atoms share the space.", "Our own script averages the atoms' charges, and gives any maximum of the density on a bond between two like atoms of a non-metal or metalloid to those atoms.", "The values leave out spin–orbit coupling.", "The remaining notes are on the crystal's structure and ground state.", "Nearly all the compounds of Cm from which the hull is built are copies of like elements' compounds, so a missing competing phase is likelier than usual.", "r²SCAN can choose the wrong magnetic order, or give one to a crystal that really has none."], "caution": "The crystal's structure or ground state is in some doubt; see the notes after the results.", "values": {"mean_charges_e": {"Fe": 1.07, "Ga": 1.32, "Cm": 1.89, "S": -1.15}, "charges_of_unlike_sites_e": {"S1": -1.12, "S2": -1.11, "S3": -1.2}, "mean_basin_volumes_Å3": {"Fe": 10.6, "Ga": 11.6, "Cm": 19.2, "S": 25.2}}, "structure": {"cell": {"a": 9.789, "c": 6.179}, "sites": [["Fe", "2a", 0, 0, 0], ["Ga", "2b", "1/3", "2/3", 0.1027], ["Cm", "6c", 0.1545, 0.3767, 0.6797], ["S", "2b", "1/3", "2/3", 0.4661], ["S", "6c", 0.0905, 0.5685, 0.9513], ["S", "6c", 0.0999, 0.2345, 0.2604]], "relaxed_in": "r²SCAN", "starting_structure": "a guess, made by putting other elements into another crystal's structure, with its cell estimated from like compounds, by learned potentials and a fit to DFT's volumes"}, "ground_state": {"method": "r²SCAN", "program": "our DFT code", "energy_above_hull_meV_per_atom": 2, "magnetic_order": "antiferromagnetic", "kind_of_order_is_decided_in_this_method": false}, "notes_on_the_results": {"notes": ["The remaining notes are on the crystal's structure and ground state.", "The magnetic order is undecided, since the states that were compared may fill their orbitals differently.", "In its magnetic order, a distortion strains the crystal by up to 0.3% and shifts atoms by up to 0.03 Å, which is averaged out in the structure that is given.", "Without a U, the gap in r²SCAN of a compound with moments on an open d shell can be several times too narrow."]}, "run_times": {"this_property": ["Our DFT code, r²SCAN single point with Bader charges (48 atoms, 48 k-points, spin-polarised): 50 min on 16 vCPUs (Intel Xeon)."]}}